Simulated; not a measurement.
{"material": "P6₃/mmc WSe₂(0001) on C2/c Y₂SiO₅(20-1)", "family": "junctions of semiconductors and insulators", "design": {"substrate": "Y2SiO5", "film": "WSe2", "fit": 1}, "method": "One abrupt interface between two stoichiometric slabs in vacuum, at 0 K, with the film strained to the substrate. Indices are on the axes of each space group's standard setting. Each crystal was relaxed beforehand in r²SCAN+rVV10 in VASP. The learned potential PET-MAD ranked its faces and endings, and with D3 chose the arrangement, and but for magnetic metals and some other magnets set the film's thinning and inner displacements and each slab's far face, which DFT holds as they are. r²SCAN+rVV10 in our DFT code (PAW, 480 eV, dipole correction) relaxed up to 6 Å on each side of the interface, and the same atoms of each slab alone, for up to three pairs of endings. The values are those of the pair with the highest work of separation less the cost of its two cuts, which is the potential's less what the bare slabs gain in DFT. Band edges are those of the unstrained bulk crystals in HSE06, plus any spin–orbit shift from r²SCAN in VASP, lined up by the atoms' potentials in each slab's middle, and followed to the interface along any field there.", "check_against_measurements": {"summary": "The valence offsets were compared with published measurements on 103 pairs, whatever face was measured, and the conduction offsets on 40, many of them derived from measured gaps. They were 0.91 and 0.93 eV off (root mean square). Half of the valence offsets were within 0.38 eV, but 19 missed by over 1 eV, and the worst by 3.9 eV. Sorted afterwards, those with a face that is said to be made neutral by a partly filled plane, or with a warning of a field, did no better than predicting no change, and those with a gap of over 6 eV were about 1.2 eV off. The work and the dipole are unchecked. About a fifth of the library was added after this comparison: most of its magnets, ordered alloys and semimetals, every crystal of over 24 atoms, and those with Pr, Nd or a noble gas.", "properties": {"valence offset": {"bar": "missed, with a mean error in a change of 0.92 eV, against a bar of 0.35 and 1.76 for predicting no change", "least_change_taken_as_resolved": "0.95 eV"}, "conduction offset": {"bar": "missed, with a mean error in a change of 0.70 eV, against a bar of 0.35 and 1.42 for predicting no change", "least_change_taken_as_resolved": "0.95 eV"}}}, "known_limit": "Our DFT code often warns that a k-mesh, which is shifted off Γ, lacks the crystal's symmetry. For 107 bulk crystals with that warning, the HSE06 gaps were within 0.1 eV of VASP's. Its effect on the slabs is untested.", "warnings": ["Only those faces of Y₂SiO₅ that have small cells were tried, so it may have one of lower energy.", "Nothing tests how far the two crystals would react in time, or whether this interface could be grown. Other faces, endings or oxygen contents can give very different values."], "substrate": {"formula": "Y2SiO5", "space_group": "C2/c", "lattice_lengths_A": [14.412, 6.704, 10.377], "face": "(20-1)", "cells_in_the_ending": 1, "outer_planes_before_relaxing": "O, YO at 1.0 Å, YSiO₂ at 1.5 Å, O at 1.6 Å", "on_the_relaxed_bare_face": "each element's outermost atom lies at a depth of 0.0 Å for O, 0.9 Å for Y and 1.1 Å for Si", "hse06_gap_eV": 6.56, "r2scan_rvv10_gap_without_spin_orbit_coupling_eV": 5.42, "spin_orbit_coupling_included": true, "bare_ionisation_energy_eV": 7.45, "bare_electron_affinity_eV": 0.89}, "film": {"formula": "WSe2", "space_group": "P6_3/mmc", "lattice_lengths_A": [3.299, 3.299, 13.083], "face": "(0001)", "cells_in_the_ending": 1, "outer_planes_before_relaxing": "Se, W at 1.7 Å", "on_the_relaxed_bare_face": "each element's outermost atom lies at a depth of 0.0 Å for Se and 1.6 Å for W", "note": "The lattice lengths are the unstrained crystal's, and the bare levels the strained film's.", "hse06_gap_eV": 1.42, "r2scan_rvv10_gap_without_spin_orbit_coupling_eV": 1.12, "spin_orbit_coupling_included": true, "bare_ionisation_energy_eV": 5.25, "bare_electron_affinity_eV": 3.84}, "fit": "12 cells of WSe₂(0001) on 2 of Y₂SiO₅(20-1), with [11-20] along [010], in 119.8 Å² and 336 atoms; the film is strained by +4.3% and +1.6% in the plane and −1.1% along its normal", "values": {"valence_offset_eV": 2.01, "conduction_offset_eV": -3.14, "work_of_separation_J_per_m2": 0.37, "shortest_distance_across_A": 2.74, "interface_dipole_eV": -0.18, "alignment": "straddling (type I), with the lower conduction edge in WSe₂ and the higher valence edge in WSe₂"}, "standard_errors": {}, "definitions": {"valence_offset_eV": "The film's valence edge less the substrate's.", "conduction_offset_eV": "The film's conduction edge less the substrate's.", "work_of_separation_J_per_m2": "The energy to part the interface into two relaxed slabs, with the film still strained.", "shortest_distance_across_A": "The shortest distance between an atom of the substrate and one of the film.", "interface_dipole_eV": "How far joining raises the film's levels against the substrate's, from where a common vacuum level puts them."}, "search": ["the learned potential PET-MAD, with D3's dispersion, relaxed 32 placings, and has a work of separation of 0.40 J/m² for this one", "Y₂SiO₅ ends, before relaxing and in one cell of its face, in O, YO at 1.0 Å, YSiO₂ at 1.5 Å, O at 1.6 Å", "WSe₂ ends, before relaxing and in one cell of its face, in Se, W at 1.7 Å"], "other_endings": [], "bonding": "shortest distance across 2.74 Å (Se–O, the film's atom first); contacts within 1.17 times their covalent radii and 0.7 Å of both atoms' shortest: Se–Y 4.2 per nm² at 3.16–3.62 Å", "structure": {"cell_A": [[6.704, 0.0, 0.0], [0.0, 17.875, 0.0], [0.0, 0.0, 60.48]], "symbols": "O O Y O Si Y O O O O Y Si O Y O O O O Y O Si Y O O O O Y Si O Y O O O O Y O Si Y O O O O Y Si O Y O O O O Y O Si Y O O O O Y Si O Y O O O O Y O Si Y O O O O Y Si O Y O O O O Y O Si Y O O O O Y Si O Y O O O O Y O Si Y O O O O Y Si O Y O O O O Y O Si Y O O O O Y Si O Y O O O O Y O Si Y O O O O Y Si O Y O O O O Y O Si Y O O O O Y Si O Y O O O O Y O Si Y O O O O Y Si O Y O O O O Y O Si Y O O O O Y Si O Y O O Se W Se Se W Se Se W Se Se W Se Se W Se Se W Se Se W Se Se W Se Se W Se Se W Se Se W Se Se W Se Se W Se Se W Se Se W Se Se W Se Se W Se Se W Se Se W Se Se W Se Se W Se Se W Se Se W Se Se W Se Se W Se Se W Se Se W Se Se W Se Se W Se Se W Se Se W Se Se W Se Se W Se Se W Se Se W Se Se W Se Se W Se Se W Se Se W Se Se W Se Se W Se Se W Se Se W Se Se W Se Se W Se Se W Se Se W Se Se W Se", "substrate_atoms": 192, "positions_from_the_learned_potential_A": [[3.13, 0.92, 7.32], [0.35, 5.81, 7.87], [4.96, 5.24, 8.26], [4.93, 7.51, 8.28], [2.76, 1.95, 8.47], [0.36, 7.99, 8.45], [2.53, 8.72, 8.7], [3.58, 3.39, 8.36], [3.18, 6.13, 9.29], [3.43, 1.19, 9.8], [5.62, 1.94, 9.34], [3.66, 7.71, 9.27], [1.22, 2.35, 8.95], [1.45, 4.76, 9.43], [5.94, 4.15, 9.81], [0.81, 6.86, 10.43], [4.19, 8.21, 10.71], [6.09, 1.83, 11.37], [1.71, 1.26, 11.52], [1.45, 3.86, 11.7], [0.59, 7.22, 11.98], [5.89, 4.04, 12.05], [3.84, 4.97, 12.15], [6.63, 8.68, 12.26], [3.36, 2.42, 12.6], [6.27, 6.15, 12.63], [4.2, 7.12, 12.72], [2.74, 3.92, 12.74], [1.94, 7.29, 12.93], [5.06, 0.92, 13.12], [0.65, 0.38, 13.33], [5.72, 2.97, 14.0], [2.37, 4.36, 14.24], [4.0, 6.96, 14.91], [1.71, 6.41, 15.12], [5.29, 0.04, 15.31], [6.09, 3.41, 15.5], [0.85, 0.22, 15.52], [2.91, 1.18, 15.61], [0.01, 4.91, 15.64], [6.7, 7.56, 16.14], [0.44, 2.36, 16.17], [2.5, 3.32, 16.26], [3.96, 0.13, 16.27], [4.77, 3.5, 16.47], [4.99, 6.06, 16.66], [2.7, 5.52, 16.87], [4.33, 8.11, 17.54], [4.33, 0.57, 17.78], [2.7, 3.16, 18.45], [4.99, 2.62, 18.66], [4.77, 5.18, 18.85], [3.96, 8.55, 19.04], [2.5, 5.36, 19.06], [0.44, 6.33, 19.15], [6.7, 1.12, 19.18], [0.01, 3.77, 19.68], [2.91, 7.5, 19.71], [0.85, 8.47, 19.8], [6.09, 5.27, 19.81], [5.29, 8.64, 20.01], [1.71, 2.27, 20.2], [4.0, 1.73, 20.41], [2.37, 4.32, 21.07], [5.72, 5.71, 21.32], [0.65, 8.31, 21.99], [5.06, 7.76, 22.19], [1.94, 1.39, 22.39], [2.77, 4.74, 22.58], [4.23, 1.54, 22.59], [6.3, 2.57, 22.57], [3.36, 6.26, 22.67], [3.24, 8.98, 23.01], [3.86, 3.71, 23.18], [5.91, 4.64, 23.27], [0.58, 1.49, 23.29], [1.48, 4.82, 23.62], [1.72, 7.42, 23.77], [6.11, 6.84, 23.93], [4.21, 0.48, 24.62], [0.78, 1.85, 24.85], [5.95, 4.53, 25.52], [1.45, 3.92, 25.87], [1.26, 6.34, 26.28], [3.67, 0.99, 26.06], [5.66, 6.73, 25.98], [3.48, 7.51, 25.44], [3.2, 2.56, 26.05], [3.63, 5.35, 26.94], [5.92, 8.9, 26.6], [0.37, 0.71, 26.84], [2.78, 6.75, 26.75], [4.94, 1.17, 27.07], [4.97, 3.45, 27.14], [0.37, 2.86, 27.4], [3.06, 7.83, 27.89], [6.48, 9.86, 7.32], [3.7, 14.74, 7.87], [1.61, 14.17, 8.26], [1.58, 16.45, 8.28], [6.11, 10.89, 8.47], [3.71, 16.93, 8.45], [5.88, 17.66, 8.7], [0.23, 12.32, 8.36], [6.53, 15.07, 9.29], [0.08, 10.12, 9.8], [2.27, 10.87, 9.34], [0.31, 16.64, 9.27], [4.58, 11.28, 8.95], [4.8, 13.7, 9.43], [2.59, 13.08, 9.81], [4.16, 15.8, 10.43], [0.84, 17.15, 10.71], [2.74, 10.77, 11.37], [5.07, 10.2, 11.52], [4.8, 12.8, 11.7], [3.94, 16.16, 11.98], [2.54, 12.97, 12.05], [0.49, 13.9, 12.15], [3.28, 17.62, 12.26], [0.01, 11.36, 12.6], [2.91, 15.09, 12.63], [0.85, 16.05, 12.72], [6.09, 12.86, 12.74], [5.29, 16.23, 12.93], [1.71, 9.86, 13.12], [4.0, 9.31, 13.33], [2.37, 11.91, 14.0], [5.72, 13.3, 14.24], [0.65, 15.89, 14.91], [5.06, 15.35, 15.12], [1.94, 8.98, 15.31], [2.74, 12.34, 15.5], [4.2, 9.15, 15.52], [6.27, 10.12, 15.61], [3.36, 13.85, 15.64], [3.34, 16.5, 16.14], [3.79, 11.29, 16.17], [5.86, 12.26, 16.26], [0.61, 9.07, 16.27], [1.41, 12.44, 16.47], [1.64, 15.0, 16.66], [6.06, 14.46, 16.87], [0.98, 17.05, 17.54], [0.98, 9.51, 17.78], [6.06, 12.1, 18.45], [1.64, 11.56, 18.66], [1.41, 14.12, 18.85], [0.61, 17.49, 19.04], [5.86, 14.3, 19.06], [3.79, 15.26, 19.15], [3.34, 10.05, 19.18], [3.36, 12.71, 19.68], [6.27, 16.44, 19.71], [4.2, 17.4, 19.8], [2.74, 14.21, 19.81], [1.94, 17.58, 20.01], [5.06, 11.21, 20.2], [0.65, 10.66, 20.41], [5.72, 13.26, 21.07], [2.37, 14.65, 21.32], [4.0, 17.24, 21.99], [1.71, 16.7, 22.19], [5.29, 10.33, 22.39], [6.12, 13.69, 22.58], [0.88, 10.48, 22.58], [2.95, 11.51, 22.56], [0.01, 15.2, 22.67], [6.59, 0.04, 23.02], [0.5, 12.65, 23.18], [2.55, 13.58, 23.28], [3.93, 10.43, 23.28], [4.82, 13.78, 23.62], [5.06, 16.36, 23.78], [2.74, 15.79, 23.94], [0.86, 9.4, 24.59], [4.14, 10.81, 24.83], [2.58, 13.49, 25.53], [4.83, 12.88, 25.86], [4.56, 15.33, 26.31], [0.34, 9.92, 26.03], [2.27, 15.68, 25.98], [0.08, 16.45, 25.46], [6.55, 11.49, 26.03], [0.16, 14.2, 26.86], [2.52, 17.85, 26.61], [3.77, 9.68, 26.81], [6.1, 15.66, 26.76], [1.63, 10.14, 27.01], [1.61, 12.38, 27.14], [3.75, 11.8, 27.38], [6.51, 16.66, 27.93], [4.93, 17.32, 53.16], [6.6, 0.44, 51.53], [4.93, 17.32, 49.9], [6.59, 0.49, 46.56], [4.91, 17.36, 44.93], [6.59, 0.49, 43.29], [4.92, 17.35, 40.09], [6.59, 0.48, 38.45], [4.92, 17.35, 36.82], [6.64, 0.57, 33.45], [4.95, 17.45, 31.83], [6.65, 0.6, 30.23], [6.6, 2.42, 53.16], [1.57, 3.42, 51.53], [6.6, 2.42, 49.9], [1.56, 3.46, 46.56], [6.59, 2.46, 44.93], [1.56, 3.47, 43.29], [6.59, 2.45, 40.09], [1.57, 3.45, 38.45], [6.59, 2.45, 36.82], [1.61, 3.54, 33.51], [6.66, 2.57, 31.86], [1.62, 3.57, 30.23], [1.57, 17.32, 53.16], [3.25, 0.44, 51.53], [1.57, 17.32, 49.9], [3.24, 0.49, 46.56], [1.56, 17.36, 44.93], [3.24, 0.49, 43.29], [1.57, 17.35, 40.09], [3.24, 0.48, 38.45], [1.57, 17.35, 36.82], [3.29, 0.56, 33.47], [1.63, 17.45, 31.83], [3.29, 0.59, 30.2], [3.25, 2.42, 53.16], [4.92, 3.42, 51.53], [3.25, 2.42, 49.9], [4.91, 3.46, 46.56], [3.24, 2.46, 44.93], [4.91, 3.47, 43.29], [3.24, 2.45, 40.09], [4.92, 3.45, 38.45], [3.24, 2.45, 36.82], [4.96, 3.54, 33.48], [3.27, 2.55, 31.86], [4.96, 3.57, 30.25], [4.93, 5.4, 53.16], [6.6, 6.4, 51.53], [4.93, 5.4, 49.9], [6.59, 6.44, 46.56], [4.91, 5.44, 44.93], [6.59, 6.44, 43.29], [4.92, 5.43, 40.09], [6.59, 6.43, 38.45], [4.92, 5.43, 36.82], [6.63, 6.55, 33.51], [4.96, 5.55, 31.89], [6.64, 6.53, 30.24], [6.6, 8.38, 53.16], [1.57, 9.38, 51.53], [6.6, 8.38, 49.9], [1.56, 9.42, 46.56], [6.59, 8.42, 44.93], [1.56, 9.42, 43.29], [6.59, 8.41, 40.09], [1.57, 9.41, 38.45], [6.59, 8.41, 36.82], [1.59, 9.51, 33.49], [6.63, 8.52, 31.86], [1.6, 9.5, 30.24], [1.57, 5.4, 53.16], [3.25, 6.4, 51.53], [1.57, 5.4, 49.9], [3.24, 6.44, 46.56], [1.56, 5.44, 44.93], [3.24, 6.44, 43.29], [1.57, 5.43, 40.09], [3.24, 6.43, 38.45], [1.57, 5.43, 36.82], [3.28, 6.54, 33.52], [1.61, 5.52, 31.89], [3.28, 6.51, 30.28], [3.25, 8.38, 53.16], [4.92, 9.38, 51.53], [3.25, 8.38, 49.9], [4.91, 9.42, 46.56], [3.24, 8.42, 44.93], [4.91, 9.42, 43.29], [3.24, 8.41, 40.09], [4.92, 9.41, 38.45], [3.24, 8.41, 36.82], [4.95, 9.53, 33.47], [3.27, 8.5, 31.87], [4.93, 9.5, 30.22], [4.93, 11.36, 53.16], [6.6, 12.36, 51.53], [4.93, 11.36, 49.9], [6.59, 12.4, 46.56], [4.91, 11.4, 44.93], [6.59, 12.4, 43.29], [4.92, 11.39, 40.09], [6.59, 12.39, 38.45], [4.92, 11.39, 36.82], [6.62, 12.5, 33.46], [4.94, 11.49, 31.84], [6.64, 12.48, 30.2], [6.6, 14.34, 53.16], [1.57, 15.34, 51.53], [6.6, 14.34, 49.9], [1.56, 15.38, 46.56], [6.59, 14.38, 44.93], [1.56, 15.38, 43.29], [6.59, 14.37, 40.09], [1.57, 15.37, 38.45], [6.59, 14.37, 36.82], [1.59, 15.48, 33.47], [6.63, 14.47, 31.83], [1.62, 15.47, 30.2], [1.57, 11.36, 53.16], [3.25, 12.36, 51.53], [1.57, 11.36, 49.9], [3.24, 12.4, 46.56], [1.56, 11.4, 44.93], [3.24, 12.4, 43.29], [1.57, 11.39, 40.09], [3.24, 12.39, 38.45], [1.57, 11.39, 36.82], [3.28, 12.49, 33.48], [1.59, 11.48, 31.86], [3.25, 12.51, 30.24], [3.25, 14.34, 53.16], [4.92, 15.34, 51.53], [3.25, 14.34, 49.9], [4.91, 15.38, 46.56], [3.24, 14.38, 44.93], [4.91, 15.38, 43.29], [3.24, 14.37, 40.09], [4.92, 15.37, 38.45], [3.24, 14.37, 36.82], [4.97, 15.48, 33.46], [3.27, 14.48, 31.86], [4.94, 15.46, 30.22]], "relaxed_positions_A": [[3.13, 0.92, 7.32], [0.35, 5.81, 7.87], [4.96, 5.24, 8.26], [4.93, 7.51, 8.28], [2.76, 1.95, 8.47], [0.36, 7.99, 8.45], [2.53, 8.72, 8.7], [3.58, 3.39, 8.36], [3.18, 6.13, 9.29], [3.43, 1.19, 9.8], [5.62, 1.94, 9.34], [3.66, 7.71, 9.27], [1.22, 2.35, 8.95], [1.45, 4.76, 9.43], [5.94, 4.15, 9.81], [0.81, 6.86, 10.43], [4.19, 8.21, 10.71], [6.09, 1.83, 11.37], [1.71, 1.26, 11.52], [1.45, 3.86, 11.7], [0.59, 7.22, 11.98], [5.89, 4.04, 12.05], [3.84, 4.97, 12.15], [6.63, 8.68, 12.26], [3.36, 2.42, 12.6], [6.27, 6.15, 12.63], [4.2, 7.12, 12.72], [2.74, 3.92, 12.74], [1.94, 7.29, 12.93], [5.06, 0.92, 13.12], [0.65, 0.38, 13.33], [5.72, 2.97, 14.0], [2.37, 4.36, 14.24], [4.0, 6.96, 14.91], [1.71, 6.41, 15.12], [5.29, 0.04, 15.31], [6.09, 3.41, 15.5], [0.85, 0.22, 15.52], [2.91, 1.18, 15.61], [0.01, 4.91, 15.64], [6.7, 7.56, 16.14], [0.44, 2.36, 16.17], [2.5, 3.32, 16.26], [3.96, 0.13, 16.27], [4.77, 3.5, 16.47], [4.99, 6.06, 16.66], [2.7, 5.52, 16.87], [4.33, 8.11, 17.54], [4.33, 0.57, 17.78], [2.7, 3.16, 18.45], [4.99, 2.62, 18.66], [4.77, 5.18, 18.85], [3.96, 8.55, 19.04], [2.5, 5.36, 19.06], [0.44, 6.33, 19.15], [6.7, 1.12, 19.18], [0.01, 3.77, 19.68], [2.91, 7.5, 19.71], [0.85, 8.47, 19.8], [6.09, 5.27, 19.81], [5.29, 8.64, 20.01], [1.71, 2.27, 20.2], [4.0, 1.73, 20.41], [2.37, 4.32, 21.07], [5.72, 5.71, 21.32], [0.65, 8.31, 21.99], [5.06, 7.76, 22.19], [1.94, 1.39, 22.39], [2.77, 4.74, 22.59], [4.23, 1.53, 22.58], [6.3, 2.57, 22.57], [3.37, 6.25, 22.68], [3.24, 8.98, 23.02], [3.86, 3.7, 23.18], [5.9, 4.64, 23.26], [0.57, 1.49, 23.29], [1.47, 4.82, 23.62], [1.72, 7.41, 23.77], [6.11, 6.84, 23.93], [4.2, 0.48, 24.62], [0.76, 1.86, 24.85], [5.95, 4.53, 25.51], [1.44, 3.92, 25.85], [1.28, 6.33, 26.28], [3.66, 0.98, 26.07], [5.66, 6.73, 25.97], [3.48, 7.51, 25.45], [3.17, 2.56, 26.06], [3.67, 5.37, 26.97], [5.91, 8.89, 26.62], [0.36, 0.72, 26.83], [2.79, 6.76, 26.76], [4.93, 1.17, 27.07], [4.96, 3.45, 27.11], [0.36, 2.87, 27.41], [3.06, 7.85, 27.9], [6.48, 9.86, 7.32], [3.7, 14.74, 7.87], [1.61, 14.17, 8.26], [1.58, 16.45, 8.28], [6.11, 10.89, 8.47], [3.71, 16.93, 8.45], [5.88, 17.66, 8.7], [0.23, 12.32, 8.36], [6.53, 15.07, 9.29], [0.08, 10.12, 9.8], [2.27, 10.87, 9.34], [0.31, 16.64, 9.27], [4.58, 11.28, 8.95], [4.8, 13.7, 9.43], [2.59, 13.08, 9.81], [4.16, 15.8, 10.43], [0.84, 17.15, 10.71], [2.74, 10.77, 11.37], [5.07, 10.2, 11.52], [4.8, 12.8, 11.7], [3.94, 16.16, 11.98], [2.54, 12.97, 12.05], [0.49, 13.9, 12.15], [3.28, 17.62, 12.26], [0.01, 11.36, 12.6], [2.91, 15.09, 12.63], [0.85, 16.05, 12.72], [6.09, 12.86, 12.74], [5.29, 16.23, 12.93], [1.71, 9.86, 13.12], [4.0, 9.31, 13.33], [2.37, 11.91, 14.0], [5.72, 13.3, 14.24], [0.65, 15.89, 14.91], [5.06, 15.35, 15.12], [1.94, 8.98, 15.31], [2.74, 12.34, 15.5], [4.2, 9.15, 15.52], [6.27, 10.12, 15.61], [3.36, 13.85, 15.64], [3.34, 16.5, 16.14], [3.79, 11.29, 16.17], [5.86, 12.26, 16.26], [0.61, 9.07, 16.27], [1.41, 12.44, 16.47], [1.64, 15.0, 16.66], [6.06, 14.46, 16.87], [0.98, 17.05, 17.54], [0.98, 9.51, 17.78], [6.06, 12.1, 18.45], [1.64, 11.56, 18.66], [1.41, 14.12, 18.85], [0.61, 17.49, 19.04], [5.86, 14.3, 19.06], [3.79, 15.26, 19.15], [3.34, 10.05, 19.18], [3.36, 12.71, 19.68], [6.27, 16.44, 19.71], [4.2, 17.4, 19.8], [2.74, 14.21, 19.81], [1.94, 17.58, 20.01], [5.06, 11.21, 20.2], [0.65, 10.66, 20.41], [5.72, 13.26, 21.07], [2.37, 14.65, 21.32], [4.0, 17.24, 21.99], [1.71, 16.7, 22.19], [5.29, 10.33, 22.39], [6.12, 13.69, 22.59], [0.88, 10.47, 22.58], [2.94, 11.51, 22.55], [0.02, 15.2, 22.68], [6.59, 0.03, 23.03], [0.5, 12.64, 23.19], [2.54, 13.58, 23.27], [3.92, 10.43, 23.28], [4.82, 13.78, 23.62], [5.06, 16.36, 23.78], [2.74, 15.79, 23.94], [0.86, 9.4, 24.6], [4.12, 10.82, 24.83], [2.59, 13.48, 25.52], [4.83, 12.88, 25.85], [4.58, 15.31, 26.31], [0.34, 9.92, 26.05], [2.28, 15.68, 25.97], [0.09, 16.46, 25.47], [6.54, 11.48, 26.04], [0.2, 14.22, 26.89], [2.52, 17.84, 26.62], [3.76, 9.68, 26.79], [6.11, 15.67, 26.77], [1.62, 10.14, 27.02], [1.61, 12.38, 27.11], [3.75, 11.82, 27.38], [6.51, 16.68, 27.95], [4.96, 17.39, 53.07], [6.64, 0.52, 51.43], [4.96, 17.39, 49.8], [6.62, 0.56, 46.47], [4.95, 17.44, 44.83], [6.62, 0.56, 43.2], [4.95, 17.42, 39.99], [6.63, 0.55, 38.36], [4.95, 17.42, 36.72], [6.64, 0.57, 33.47], [4.95, 17.45, 31.83], [6.64, 0.62, 30.22], [6.64, 2.5, 53.07], [1.61, 3.5, 51.43], [6.64, 2.5, 49.8], [1.6, 3.54, 46.47], [6.62, 2.54, 44.83], [1.6, 3.54, 43.2], [6.63, 2.53, 39.99], [1.6, 3.53, 38.36], [6.63, 2.53, 36.72], [1.61, 3.54, 33.52], [6.66, 2.56, 31.87], [1.62, 3.58, 30.24], [1.61, 17.39, 53.07], [3.28, 0.52, 51.43], [1.61, 17.39, 49.8], [3.27, 0.56, 46.47], [1.6, 17.44, 44.83], [3.27, 0.56, 43.2], [1.6, 17.42, 39.99], [3.28, 0.55, 38.36], [1.6, 17.42, 36.72], [3.28, 0.56, 33.48], [1.61, 17.45, 31.83], [3.28, 0.59, 30.2], [3.29, 2.5, 53.07], [4.96, 3.5, 51.43], [3.28, 2.5, 49.8], [4.95, 3.54, 46.47], [3.27, 2.54, 44.83], [4.95, 3.54, 43.2], [3.28, 2.53, 39.99], [4.95, 3.53, 38.36], [3.28, 2.53, 36.72], [4.96, 3.54, 33.5], [3.27, 2.55, 31.87], [4.96, 3.57, 30.26], [4.96, 5.48, 53.07], [6.64, 6.48, 51.43], [4.96, 5.48, 49.8], [6.62, 6.52, 46.47], [4.95, 5.52, 44.83], [6.62, 6.52, 43.2], [4.95, 5.51, 39.99], [6.63, 6.51, 38.36], [4.95, 5.51, 36.72], [6.63, 6.56, 33.52], [4.96, 5.54, 31.91], [6.63, 6.52, 30.25], [6.64, 8.45, 53.07], [1.61, 9.46, 51.43], [6.64, 8.46, 49.8], [1.6, 9.5, 46.47], [6.62, 8.5, 44.83], [1.6, 9.5, 43.2], [6.63, 8.49, 39.99], [1.6, 9.49, 38.36], [6.63, 8.49, 36.72], [1.59, 9.52, 33.5], [6.62, 8.52, 31.86], [1.6, 9.5, 30.23], [1.61, 5.48, 53.07], [3.28, 6.48, 51.43], [1.61, 5.48, 49.8], [3.27, 6.52, 46.47], [1.6, 5.52, 44.83], [3.27, 6.52, 43.2], [1.6, 5.51, 39.99], [3.28, 6.51, 38.36], [1.6, 5.51, 36.72], [3.28, 6.54, 33.54], [1.61, 5.53, 31.9], [3.28, 6.51, 30.28], [3.29, 8.45, 53.07], [4.96, 9.46, 51.43], [3.28, 8.46, 49.8], [4.95, 9.5, 46.47], [3.27, 8.5, 44.83], [4.95, 9.5, 43.2], [3.28, 8.49, 39.99], [4.95, 9.49, 38.36], [3.28, 8.49, 36.72], [4.94, 9.53, 33.48], [3.27, 8.5, 31.87], [4.93, 9.5, 30.22], [4.96, 11.43, 53.07], [6.64, 12.44, 51.43], [4.96, 11.43, 49.8], [6.62, 12.48, 46.47], [4.95, 11.48, 44.83], [6.62, 12.48, 43.2], [4.95, 11.47, 39.99], [6.63, 12.47, 38.36], [4.95, 11.47, 36.72], [6.61, 12.5, 33.46], [4.93, 11.49, 31.83], [6.63, 12.48, 30.2], [6.64, 14.41, 53.07], [1.61, 15.41, 51.43], [6.64, 14.41, 49.8], [1.6, 15.46, 46.47], [6.62, 14.46, 44.83], [1.6, 15.46, 43.2], [6.63, 14.45, 39.99], [1.6, 15.45, 38.36], [6.63, 14.45, 36.72], [1.58, 15.48, 33.47], [6.62, 14.48, 31.82], [1.61, 15.47, 30.2], [1.61, 11.43, 53.07], [3.28, 12.44, 51.43], [1.61, 11.43, 49.8], [3.27, 12.48, 46.47], [1.6, 11.48, 44.83], [3.27, 12.48, 43.2], [1.6, 11.47, 39.99], [3.28, 12.47, 38.36], [1.6, 11.47, 36.72], [3.27, 12.49, 33.49], [1.59, 11.48, 31.86], [3.24, 12.52, 30.24], [3.29, 14.41, 53.07], [4.96, 15.41, 51.43], [3.28, 14.41, 49.8], [4.95, 15.46, 46.47], [3.27, 14.46, 44.83], [4.95, 15.46, 43.2], [3.28, 14.45, 39.99], [4.95, 15.45, 38.36], [3.28, 14.45, 36.72], [4.96, 15.48, 33.47], [3.27, 14.48, 31.87], [4.93, 15.47, 30.21]], "largest_force_eV_per_A": 0.052}, "run_times": ["structure search with the learned potential PET-MAD and D3 (336 atoms): 688 s on 16 vCPUs (Intel Xeon).", "r²SCAN+rVV10 potentials and edges of a bulk crystal in our DFT code, 2 runs (6 to 32 atoms): 6 to 22 s each on 16 vCPUs (AMD EPYC, Intel Xeon).", "HSE06 band edges of a bulk crystal in our DFT code (32 atoms): 7 s on 60 vCPUs (AMD EPYC).", "HSE06 band edges of a bulk crystal in our DFT code (6 atoms): 15 s on 16 vCPUs (AMD EPYC).", "r²SCAN+rVV10 relaxation of a slab in our DFT code (336 atoms): 1,522 s on 60 vCPUs (Intel Xeon).", "r²SCAN+rVV10 single point of a slab in our DFT code (336 atoms): 545 s on 60 vCPUs (Intel Xeon).", "r²SCAN+rVV10 relaxation of a slab in our DFT code, 2 runs (144 to 192 atoms): 108 to 602 s each on 16 vCPUs (Intel Xeon).", "r²SCAN+rVV10 single point of a slab in our DFT code, 2 runs (144 to 192 atoms): 162 to 213 s each on 16 vCPUs (Intel Xeon)."]}